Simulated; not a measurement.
{"subject": "a clean grain boundary", "material": "MoSi2 (C11b)", "boundary": "(107)[010] symmetric tilt boundary", "method": "Plane-wave PAW DFT in our DFT code, at 0 K, without vibrations or spin–orbit coupling. The cell is a periodic bicrystal of 72 atoms, with two equivalent boundaries about 13 Å apart. r²SCAN relaxed its atoms (to 0.01 eV/Å, from a shaken start in place of the program's test for saddles) and its third vector, with the other two held at r²SCAN's bulk lattice. The boundary's energy is the bicrystal's excess over the perfect crystal, on the same k-points in the plane. The work of separation is the energy to part one boundary into two faces in the same repeat, so it has no plastic work and no larger reconstruction. The faces are as the cut leaves them, and may keep part of the boundary. r²SCAN relaxed the faces on a coarser mesh, and their energy is on the bicrystal's. The values in PBEsol and RPBE are single points on r²SCAN's structures, scaled evenly to each method's own bulk volume. The bicrystal's mesh has 88 k-points, a Gaussian smearing of 0.15 eV is extrapolated to none, and the smooth cutoff's middle is 450 eV in r²SCAN, 450 eV in PBEsol and 450 eV in RPBE. The search for lower electronic states was on for these energies.", "search": "Potentials only proposed the structures. 1,092 trials, many with annealing, varied the grains' slide and the boundary's number of atoms, in repeats of up to 2 coincidence cells, at the crystal's own composition. Most ran on the learned potential NEP89, and the learned potential PET-MAD ranked the best. The first two searches, which were independent, ended on the same energy. r²SCAN relaxed 4 candidates, and this is the lowest that ended soundly, or the simplest within 0.003 J/m² plus 0.7% of it. The cut is the weakest that the potential found among 50 flat and wavy ones.", "lab_check": "Our energies of conducting compounds' boundaries have no lab check, as we found no usable measurement.", "our_tests": "These are of samples from all our crystals. Of 62 boundaries searched again, about three times as long and from other seeds, 4 fell by 3 to 5% in energy and no other by over 1%. In 30, grains 1.7 times as thick changed the energy by 1.3% on average (at most 6.5%), and the excess volume by 0.03 Å (10% of its mean). Relaxing 13 again, with no symmetry and the program's own tolerances and test for saddles, left 12 within 0.5%, while one grain of the other transformed. On six, VASP's r²SCAN was within 3% of our DFT code's in the work of separation, and in the energy within 4%, or 0.003 J/m² for a twin of 0.02.", "doubts": ["Its work of separation is an upper bound, as a larger repeat or a further search may find a weaker cut."], "geometry": {"relation": "The upper grain is the lower one turned by 180° about the boundary's normal.", "disorientation_deg": 39, "lower_grain's_directions": {"x": "[010]", "y": "[-701]"}, "r²SCAN_lattice_constants_A": [3.202, 3.202, 7.818], "in_series": ["symmetric tilt about [010], at 39° (the tilt angle, which is 0° on (001))"]}, "boundary_energy_J_m2": {"r²SCAN": 2.127, "PBEsol": 2.127, "RPBE": 1.923}, "work_of_separation_J_m2": {"r²SCAN": 2.98, "PBEsol": 3.3, "RPBE": 2.53}, "agreement": "The methods agree on the sign of the boundary's energy, and span 10% of r²SCAN's value. The methods agree on the sign of the work of separation, and span 26% of r²SCAN's value.", "r²SCAN_form": {"about": "A bond joins unlike atoms within 3.28 Å, so any between like atoms go uncounted. An atom is disturbed if its nearest shells, of twelve or more atoms, lie, as a root mean square, over a tenth of the shortest bond from their places in either grain. A hole's radius is the distance from its middle to the nearest nucleus. Counts are for one boundary.", "excess_volume_A3_per_A2": 0.28, "repeat_in_coincidence_cells": 1, "repeat's_area_A2": 38.0, "the_boundary's_plane_is": "no mirror or glide plane", "disturbed_atoms_per_nm2": 36.8, "net_bonds_missing_per_nm2": 15.8, "bonds_cut_in_separation_per_nm2": 10.5, "shortest_distances_A": {"bicrystal": {"Mo–Mo": 3.12, "Mo–Si": 2.48, "Si–Si": 2.25}, "bulk": {"Mo–Mo": 3.2, "Mo–Si": 2.6, "Si–Si": 2.58}}, "roomiest_hole's_radius_A": {"bicrystal": 2.11, "bulk": 1.73}}, "r²SCAN_sites": {"about": "The 12 most disturbed of the boundary's unlike sites, and then the bulk's.", "columns": ["element", "height_over_the_boundary_A", "in_each_repeat", "bonds", "shortest_bond_A", "mean_bond_A", "voronoi_volume_A3"], "rows": [["Si", 1.01, 1, 6, 2.5, 2.53, 13.6], ["Si", -0.02, 1, 4, 2.52, 2.54, 14.0], ["Si", 0.95, 1, 3, 2.59, 2.65, 15.6], ["Si", -1.18, 1, 5, 2.48, 2.56, 14.4], ["Si", -0.21, 1, 4, 2.54, 2.58, 15.1], ["Si", -1.64, 1, 3, 2.55, 2.55, 13.8], ["Mo", 0.44, 1, 9, 2.48, 2.61, 14.4], ["Si", 1.99, 1, 4, 2.52, 2.56, 14.2], ["Si", -2.21, 1, 5, 2.59, 2.68, 15.0], ["Mo", -0.84, 1, 9, 2.5, 2.58, 13.7], ["Mo", 1.68, 1, 9, 2.52, 2.56, 13.4], ["Mo", 2.67, 1, 9, 2.56, 2.58, 13.8], ["Mo", "bulk", null, 10, 2.6, 2.61, 13.3], ["Si", "bulk", null, 5, 2.6, 2.61, 13.4]]}, "r²SCAN_other_forms": [{"repeat_in_coincidence_cells": 1, "boundary_energy_J_m2": 2.278, "excess_volume_A3_per_A2": 0.36}, {"repeat_in_coincidence_cells": 1, "boundary_energy_J_m2": 2.578, "excess_volume_A3_per_A2": 0.3}], "r²SCAN_structure": {"about": "The relaxed bicrystal, in Cartesian Å. One boundary lies at z = 12.93, and the other at about 0.", "cell": [[3.202, 0.0, 0.0], [1.601, 11.868, 0.0], [0.0, 0.0, 25.869]], "atoms": ["Mo 2.40 1.36 0.44", "Si 0.80 3.33 0.95", "Si 2.40 8.47 1.01", "Mo 4.00 10.30 1.68", "Si 2.40 5.42 1.99", "Si 0.80 0.40 2.27", "Mo 4.00 7.34 2.67", "Si 2.40 2.33 2.89", "Si 2.40 9.25 3.39", "Mo 0.80 4.27 3.57", "Si 4.00 11.19 4.07", "Si 2.40 6.23 4.36", "Mo 0.80 1.27 4.72", "Si 4.00 8.18 5.11", "Si 2.40 3.19 5.37", "Mo 2.40 10.11 5.82", "Si 0.80 5.14 6.11", "Si 2.40 0.18 6.48", "Mo 2.40 7.07 6.83", "Si 0.80 2.12 7.18", "Si 4.00 9.03 7.56", "Mo 2.40 4.06 7.85", "Si 2.40 10.94 8.31", "Si 4.00 6.01 8.55", "Mo 2.40 1.05 8.97", "Si 2.40 7.97 9.30", "Si 0.80 2.99 9.60", "Mo 4.00 9.85 10.03", "Si 2.40 4.94 10.31", "Si 2.40 11.77 10.73", "Mo 4.00 6.84 11.00", "Si 2.40 2.09 11.30", "Si 2.40 8.63 11.75", "Mo 0.80 3.91 12.09", "Si 2.40 5.88 12.73", "Si 2.40 0.52 12.91", "Mo 2.40 10.51 13.38", "Si 4.00 8.53 13.88", "Si 2.40 3.40 13.95", "Mo 0.80 1.57 14.62", "Si 2.40 6.45 14.93", "Si 4.00 11.46 15.20", "Mo 0.80 4.52 15.60", "Si 2.40 9.54 15.83", "Si 2.40 2.62 16.33", "Mo 4.00 7.60 16.50", "Si 0.80 0.67 17.00", "Si 2.40 5.64 17.30", "Mo 4.00 10.60 17.65", "Si 0.80 3.69 18.04", "Si 2.40 8.68 18.30", "Mo 2.40 1.76 18.76", "Si 4.00 6.73 19.04", "Si 2.40 11.69 19.42", "Mo 2.40 4.79 19.77", "Si 4.00 9.75 20.12", "Si 0.80 2.84 20.49", "Mo 2.40 7.81 20.78", "Si 2.40 0.93 21.24", "Si 0.80 5.86 21.49", "Mo 2.40 10.82 21.90", "Si 2.40 3.90 22.23", "Si 4.00 8.88 22.53", "Mo 0.80 2.02 22.96", "Si 2.40 6.93 23.24", "Si 2.40 0.10 23.66", "Mo 0.80 5.03 23.94", "Si 2.40 9.78 24.23", "Si 2.40 3.24 24.69", "Mo 4.00 7.96 25.03", "Si 2.40 5.99 25.66", "Si 2.40 11.34 25.85"]}, "run_times": ["search for the boundary's low forms, on the learned potential NEP89 (in LAMMPS) and the learned potential PET-MAD, 2 runs: 597 to 714 s each on 16 vCPUs (AMD EPYC).", "r²SCAN relaxation of the bulk, in our DFT code (3 atoms): 138 s on 16 vCPUs (AMD EPYC).", "r²SCAN relaxation of one form of the boundary, with single points of it and of the perfect crystal, in our DFT code, 3 runs (72 atoms): 214 to 253 s each on 16 vCPUs (AMD EPYC).", "r²SCAN relaxation of one form of the boundary, with single points of it and of the perfect crystal, in our DFT code (138 atoms): 303 s on 32 vCPUs (AMD EPYC).", "r²SCAN single points of the bicrystal and the perfect crystal, in our DFT code, 3 runs (72 atoms): 637 to 752 s each on 16 vCPUs (AMD EPYC).", "search for the weakest cut, on the learned potential PET-MAD (72 atoms): 83 s on 16 vCPUs (AMD EPYC).", "r²SCAN relaxation and single point of the cleaved cell, in our DFT code (72 atoms): 844 s on 16 vCPUs (AMD EPYC).", "PBEsol relaxation of the bulk, in our DFT code (3 atoms): 99 s on 16 vCPUs (AMD EPYC).", "PBEsol single points of the bicrystal and the perfect crystal, in our DFT code (72 atoms): 302 s on 16 vCPUs (AMD EPYC).", "PBEsol single point of the cleaved cell, in our DFT code (72 atoms): 280 s on 16 vCPUs (AMD EPYC).", "RPBE relaxation of the bulk, in our DFT code (3 atoms): 151 s on 16 vCPUs (AMD EPYC).", "RPBE single points of the bicrystal and the perfect crystal, in our DFT code (72 atoms): 319 s on 16 vCPUs (AMD EPYC).", "RPBE single point of the cleaved cell, in our DFT code (72 atoms): 283 s on 16 vCPUs (AMD EPYC)."]}